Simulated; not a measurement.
{"property": "segregation of a dopant, solute or vacancy to a planar fault", "host": "Ru", "host_structure": "hcp", "fault": "coherent twin boundary on (1 0 -1 1)", "guest": "Os on a site of Ru", "series": ["Guests on sites of Ru at the coherent twin boundary on (1 0 -1 1) in hcp Ru"], "definition": "A segregation energy is that of the cell with the guest at a site, less that with it at the reference, 8.4 Å from the fault's middle. A negative one means that the fault binds the guest. The crystal is mirrored across the boundary.", "method": "r²SCAN, with plane waves and PAW, in a fixed periodic cell of 252 sites, in which the faults lie 19 Å apart and the guest 9.7 Å from its images. The learned potential PET-MAD, which knows no charge, relaxed 15 starts, with the guest or its neighbours pushed off each site. r²SCAN relaxed every atom, from each ideal site, keeping each start's symmetry. The plane waves faded out smoothly about a cutoff of 540 eV, with Gaussian smearing of 0.2 eV, and energies are taken to zero width. It was relaxed on 4×3×1 k-points, and its energy is on 7×6×1 (generalised). The DFT code's search for lower electronic states ran on each final structure, on the coarser mesh, and included magnetic ones. PBEsol and RPBE repeated the main sites as single points on r²SCAN's structures, at 360 and 360 eV. The structures were scaled by 0.996 for PBEsol and 1.011 for RPBE, which brings the pure host to that functional's own volume. There is no spin–orbit coupling, and no vibration or temperature. Neighbours are listed out to 3.22 Å, or to 1.22 times the nearest one's distance if that is more.", "known_errors": "These segregation energies haven't been checked against measurements. Wider or longer cells, or denser k-meshes, moved the energies of ten substitutional solutes in nonmagnetic elemental metals by 0.005 eV (5%) on average, and at most by 0.02. Larger cells weren't tried in compounds. A search with three times the starts and no symmetry changed one of 13 cases drawn at random, none of them an interstitial, by over 0.01 eV. That was Ni in TiN, by 0.06, which can leave its site in several directions. A metal's expansion is an estimate, corrected by the finer mesh's stress and a guessed stiffness, and can differ by 0.05 Å from its relaxed structure's.", "segregation_energy_on_the_tighter_site_in_the_fault's_middle_plane_eV": {"r2SCAN": 0.02, "PBEsol": 0.03, "RPBE": 0.01}, "agreement": "A method is within 0.01 of zero, so the sign is unsure. They span 0.02, or 100% of their mean size.", "sites": [{"height_ang": 0.0, "segregation_energy_eV": {"r2SCAN": 0.02, "PBEsol": 0.03, "RPBE": 0.01}, "r2SCAN": {"without_the_guest": {"neighbours_ang": "2 Ru at 2.526, 4 Ru at 2.610, 2 Ru at 2.617, 1 Ru at 2.623, 2 Ru at 2.704", "bader_charge_e": 0.0}, "neighbours_ang": "2 Ru at 2.528, 6 Ru at 2.613, 1 Ru at 2.627, 2 Ru at 2.707", "move_off_the_site_ang": 0.01, "bader_charge_e": -0.1, "segregation_on_the_coarser_mesh_eV": 0.018}}, {"height_ang": 0.0, "segregation_energy_eV": {"r2SCAN": 0.026, "PBEsol": 0.017, "RPBE": 0.033}, "r2SCAN": {"without_the_guest": {"neighbours_ang": "2 Ru at 2.617, 1 Ru at 2.623, 2 Ru at 2.704, 4 Ru at 2.726, 4 Ru at 2.886", "bader_charge_e": 0.0}, "neighbours_ang": "2 Ru at 2.621, 1 Ru at 2.628, 2 Ru at 2.702, 4 Ru at 2.722, 4 Ru at 2.886", "move_off_the_site_ang": 0.01, "bader_charge_e": -0.14, "segregation_on_the_coarser_mesh_eV": 0.025}}, {"height_ang": -1.89, "segregation_energy_eV": {"r2SCAN": 0.02, "PBEsol": 0.018, "RPBE": 0.02}, "r2SCAN": {"without_the_guest": {"neighbours_ang": "3 Ru at 2.609, 1 Ru at 2.675, 2 Ru at 2.685, 2 Ru at 2.704, 2 Ru at 2.716, 2 Ru at 2.726", "bader_charge_e": -0.01}, "neighbours_ang": "1 Ru at 2.607, 2 Ru at 2.617, 1 Ru at 2.673, 2 Ru at 2.684, 2 Ru at 2.704, 4 Ru at 2.718", "move_off_the_site_ang": 0.0, "bader_charge_e": -0.13, "segregation_on_the_coarser_mesh_eV": 0.018}}, {"height_ang": -8.07, "segregation_energy_eV": {"r2SCAN": 0.006}, "r2SCAN": {"without_the_guest": {"neighbours_ang": "6 Ru at 2.642, 6 Ru at 2.705", "bader_charge_e": 0.0}, "neighbours_ang": "6 Ru at 2.642, 6 Ru at 2.706", "move_off_the_site_ang": 0.0, "bader_charge_e": -0.12, "segregation_on_the_coarser_mesh_eV": 0.006}}, {"height_ang": -8.41, "role": "the reference", "stands_at_eV": 0.0, "r2SCAN": {"without_the_guest": {"neighbours_ang": "6 Ru at 2.643, 4 Ru at 2.702, 2 Ru at 2.705", "bader_charge_e": 0.0}, "neighbours_ang": "6 Ru at 2.643, 2 Ru at 2.700, 4 Ru at 2.706", "move_off_the_site_ang": 0.0, "bader_charge_e": -0.12}}], "relaxation_volume_at_the_reference_from_the_cell's_pressure_r2SCAN_ang3": 0.6, "clean_fault_r2SCAN": {"energy_mJ_per_m2": 589, "expansion_along_the_normal_ang": 0.06, "volume_for_each_site_ang3": 13.55}, "perfect_crystal_r2SCAN": {"space_group": "P6_3/mmc (194)", "unstrained_cell_to_which_the_indices_refer": {"a_ang": 2.704, "b_ang": 2.704, "c_ang": 4.263, "alpha": 90.0, "beta": 90.0, "gamma": 120.0}, "bulk_modulus_at_fixed_shape_and_sites_GPa": 338}, "structures_r2SCAN": {"about": "The atoms are those nearest the guest, in Å from it, with z along the fault's normal.", "cell_ang": [[0.0, -9.727, 0.0], [9.465, 4.864, 0.0], [0.0, 0.0, 37.078]], "at_a_height_of_0.0_ang": ["Os 0.000 0.000 0.000", "Ru 0.000 -1.089 -2.281", "Ru 0.000 -1.089 2.281", "Ru 1.356 1.196 -1.887", "Ru 1.356 1.196 1.887", "Ru -1.356 1.196 -1.887", "Ru -1.356 1.196 1.887", "Ru 1.356 -2.235 0.000", "Ru -1.356 -2.235 0.000", "Ru 0.000 2.627 0.000", "Ru 2.707 0.004 0.000", "Ru -2.707 0.004 0.000", "Ru 2.707 -1.091 -2.280", "Ru 2.707 -1.091 2.280", "Ru -2.707 -1.091 -2.280", "Ru -2.707 -1.091 2.280", "Ru -2.706 2.627 0.000", "Ru 2.706 2.627 0.000", "Ru 0.000 -3.671 -1.889", "Ru 0.000 -3.671 1.889", "Ru 1.353 0.037 -4.298", "Ru 1.353 0.037 4.298", "Ru -1.353 0.037 -4.298", "Ru -1.353 0.037 4.298", "Ru 0.000 2.283 -3.977", "Ru 0.000 2.283 3.977", "Ru -1.352 3.773 -2.277", "Ru -1.352 3.773 2.277", "Ru 1.352 3.773 -2.277", "Ru 1.352 3.773 2.277"], "at_the_reference": ["Os 0.000 0.000 0.000", "Ru 0.000 -2.618 0.344", "Ru 1.354 2.243 0.340", "Ru -1.354 2.243 0.340", "Ru 0.000 1.116 2.396", "Ru -1.354 -1.488 -1.714", "Ru 1.354 -1.488 -1.714", "Ru -1.355 -1.124 2.047", "Ru 1.355 -1.124 2.047", "Ru 2.705 -0.001 0.003", "Ru -2.705 -0.001 0.003", "Ru 1.350 1.130 -2.056", "Ru -1.350 1.130 -2.056", "Ru -2.706 -2.621 0.341", "Ru 2.706 -2.621 0.341", "Ru 0.000 -0.367 -3.766", "Ru 2.706 1.120 2.398", "Ru -2.706 1.120 2.398", "Ru 0.000 3.377 -1.715", "Ru 0.000 -3.734 -2.055", "Ru 0.000 3.739 2.048", "Ru 1.353 -0.014 4.437", "Ru -1.353 -0.014 4.437", "Ru -1.352 -3.745 2.395", "Ru 1.352 -3.745 2.395", "Ru 4.056 2.244 0.342", "Ru -2.704 -0.366 -3.763", "Ru 2.704 -0.366 -3.763", "Ru -4.056 2.244 0.342", "Ru -4.057 -1.491 -1.713"]}, "run_times": ["r²SCAN relaxation of the perfect crystal, in the DFT code (2 atoms): 19 s on 8 vCPUs (AMD EPYC).", "a search of a boundary's structures on the learned potential PET-MAD (36 atoms): 39 s on 16 vCPUs (Intel Xeon).", "r²SCAN relaxation of a fault, with single points of it and of the perfect crystal, in the DFT code (36 atoms): 875 s on 16 vCPUs (AMD EPYC).", "a search of a guest's sites and forms on the learned potential PET-MAD (252 atoms): 69 s on 16 vCPUs (Intel Xeon).", "r²SCAN runs of the wide cell without a guest, in the DFT code, 2 runs (252 atoms): 1,036 to 3,319 s each on 16 vCPUs (Intel Xeon, Intel Xeon Platinum 8488C).", "r²SCAN relaxation and single point of a guest at one site, in the DFT code, 5 runs (252 atoms): 3,347 to 6,094 s each on 32 vCPUs (AMD EPYC, Intel Xeon).", "PBEsol search for the perfect crystal's volume, in the DFT code (2 atoms): 7 s on 8 vCPUs (AMD EPYC).", "PBEsol single points on r²SCAN's structures, in the DFT code, 4 runs (252 atoms): 53 to 75 s each on one H100.", "RPBE search for the perfect crystal's volume, in the DFT code (2 atoms): 9 s on 8 vCPUs (AMD EPYC).", "RPBE single points on r²SCAN's structures, in the DFT code, 4 runs (252 atoms): 48 to 76 s each on one H100."]}